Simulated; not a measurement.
{"material": "P-1 HfZrO₄(001) [baddeleyite (001)] on Pa-3 MgTe₂(100)", "family": "junctions of semiconductors and insulators", "design": {"substrate": "MgTe2", "film": "HfZrO4", "fit": 1}, "method": "One abrupt interface between two stoichiometric slabs in vacuum, at 0 K, with the film strained to the substrate. Indices are on the axes of each space group's standard setting. Each crystal was relaxed beforehand in r²SCAN+rVV10 in VASP. The learned potential PET-MAD ranked its faces and endings, and with D3 chose the arrangement, and but for magnetic metals and some other magnets set the film's thinning and inner displacements and each slab's far face, which DFT holds as they are. r²SCAN+rVV10 in our DFT code (PAW, 480 eV, dipole correction) relaxed up to 6 Å on each side of the interface, and the same atoms of each slab alone, for up to three pairs of endings. The values are those of the pair with the highest work of separation less the cost of its two cuts, which is the potential's less what the bare slabs gain in DFT. Band edges are those of the unstrained bulk crystals in HSE06, plus any spin–orbit shift from r²SCAN in VASP, lined up by the atoms' potentials in each slab's middle, and followed to the interface along any field there.", "check_against_measurements": {"summary": "The valence offsets were compared with published measurements on 103 pairs, whatever face was measured, and the conduction offsets on 40, many of them derived from measured gaps. They were 0.91 and 0.93 eV off (root mean square). Half of the valence offsets were within 0.38 eV, but 19 missed by over 1 eV, and the worst by 3.9 eV. Sorted afterwards, those with a face that is said to be made neutral by a partly filled plane, or with a warning of a field, did no better than predicting no change, and those with a gap of over 6 eV were about 1.2 eV off. The work and the dipole are unchecked. About a fifth of the library was added after this comparison: most of its magnets, ordered alloys and semimetals, every crystal of over 24 atoms, and those with Pr, Nd or a noble gas.", "properties": {"valence offset": {"bar": "missed, with a mean error in a change of 0.92 eV, against a bar of 0.35 and 1.76 for predicting no change", "least_change_taken_as_resolved": "0.95 eV"}, "conduction offset": {"bar": "missed, with a mean error in a change of 0.70 eV, against a bar of 0.35 and 1.42 for predicting no change", "least_change_taken_as_resolved": "0.95 eV"}}}, "warnings": ["HfZrO₄ is a small ordered cell, which stands for a crystal whose mixed atoms are usually disordered. Its gap and band edges may differ from a random one's by a few tenths of an eV.", "Nothing tests how far the two crystals would react in time, or whether this interface could be grown. Other faces, endings or oxygen contents can give very different values."], "caution": "Some of these results are doubtful; see the notes after them.", "substrate": {"formula": "MgTe2", "space_group": "Pa-3", "lattice_lengths_A": [7.043, 7.043, 7.043], "face": "(100)", "cells_in_the_ending": 1, "outer_planes_before_relaxing": "Te₂, Mg₂ at 0.8 Å, Te₂ at 1.6 Å", "on_the_relaxed_bare_face": "each element's outermost atom lies at a depth of 0.0 Å for Te and 1.1 Å for Mg", "hse06_gap_eV": 1.74, "r2scan_rvv10_gap_without_spin_orbit_coupling_eV": 1.33, "spin_orbit_coupling_included": true, "bare_ionisation_energy_eV": 5.51, "bare_electron_affinity_eV": 3.77}, "film": {"formula": "HfZrO4", "space_group": "P-1", "lattice_lengths_A": [5.118, 5.194, 5.295], "face": "(001)", "cells_in_the_ending": 1, "outer_planes_before_relaxing": "O, ZrO at 0.8 Å, HfO at 1.6 Å, O₂ at 2.5 Å (the cut goes through a plane of O₂, and leaves it partly filled, with O)", "on_the_relaxed_bare_face": "each element's outermost atom lies at a depth of 0.0 Å for O, 0.9 Å for Zr and 1.1 Å for Hf", "note": "The lattice lengths are the unstrained crystal's, and the bare levels the strained film's.", "hse06_gap_eV": 5.37, "r2scan_rvv10_gap_without_spin_orbit_coupling_eV": 4.29, "spin_orbit_coupling_included": true, "bare_ionisation_energy_eV": 8.4, "bare_electron_affinity_eV": 3.04}, "fit": "2 cells of HfZrO₄(001) on 1 of MgTe₂(100), with [110] along [010], in 49.6 Å² and 138 atoms; the film is strained by −2.7% and −4.1% in the plane and +3.4% along its normal", "values": {"valence_offset_eV": -3.46, "conduction_offset_eV": 0.17, "work_of_separation_J_per_m2": 0.82, "shortest_distance_across_A": 2.02, "interface_dipole_eV": -0.57, "alignment": "straddling (type I), with the lower conduction edge in MgTe₂ and the higher valence edge in MgTe₂"}, "standard_errors": {}, "definitions": {"valence_offset_eV": "The film's valence edge less the substrate's.", "conduction_offset_eV": "The film's conduction edge less the substrate's.", "work_of_separation_J_per_m2": "The energy to part the interface into two relaxed slabs, with the film still strained.", "shortest_distance_across_A": "The shortest distance between an atom of the substrate and one of the film.", "interface_dipole_eV": "How far joining raises the film's levels against the substrate's, from where a common vacuum level puts them."}, "search": ["the learned potential PET-MAD, with D3's dispersion, relaxed 64 placings of 2 pairs of endings, and has a work of separation of 0.90 J/m² for this one", "MgTe₂ ends, before relaxing and in one cell of its face, in Te₂, Mg₂ at 0.8 Å, Te₂ at 1.6 Å", "HfZrO₄ ends, before relaxing and in one cell of its face, in O, ZrO at 0.8 Å, HfO at 1.6 Å, O₂ at 2.5 Å (the cut goes through a plane of O₂, and leaves it partly filled, with O)", "HfZrO₄'s indices are on its ordered cell's axes, and its (001) is the (001) face of its parent baddeleyite"], "other_endings": ["in the same DFT with HfZrO₄ ending in O, HfO at 0.8 Å, ZrO at 1.5 Å, O₂ at 2.5 Å (the cut goes through a plane of O₂, and leaves it partly filled, with O), which ranks 0.10 J/m² behind: valence offset −3.33 eV, conduction offset +0.30 eV, dipole −0.36 eV and work of separation 0.75 J/m², with a bare ionisation energy of 8.48 eV for HfZrO₄ and O–Mg nearest across (its joined cell's furthest atom, of O, moved 0.69 Å)"], "bonding": "shortest distance across 2.02 Å (O–Mg, the film's atom first); contacts within 1.17 times their covalent radii and 0.7 Å of both atoms' shortest: O–Mg 4.0 per nm² at 2.02–2.03 Å, Zr–Te 4.0 per nm² at 3.01–3.02 Å", "structure": {"cell_A": [[7.043, 0.0, 0.0], [0.0, 7.043, 0.0], [0.0, 0.0, 60.48]], "symbols": "Te Te Mg Mg Te Te Te Te Mg Mg Te Te Te Te Mg Mg Te Te Te Te Mg Mg Te Te Te Te Mg Mg Te Te Te Te Mg Mg Te Te Te Te Mg Mg Te Te O O Zr Hf O O O O Hf Zr O O O O Zr Hf O O O O Hf Zr O O O O Zr Hf O O O O Hf Zr O O O O Zr Hf O O O O Hf Zr O O O O Zr Hf O O O O Hf Zr O O O O Zr Hf O O O O Hf Zr O O O O Zr Hf O O O O Hf Zr O O O O Zr Hf O O O O Hf Zr O O", "substrate_atoms": 42, "positions_from_the_learned_potential_A": [[4.35, 6.11, 7.48], [6.22, 2.59, 7.48], [6.91, 7.02, 8.56], [3.66, 3.49, 8.55], [2.73, 0.72, 9.01], [0.8, 4.24, 9.01], [4.34, 4.35, 11.14], [6.22, 0.83, 11.14], [0.04, 3.55, 11.82], [3.48, 0.03, 11.83], [2.72, 2.72, 12.66], [0.8, 6.25, 12.66], [4.32, 6.25, 14.59], [6.25, 2.72, 14.59], [0.0, 0.0, 15.39], [3.52, 3.52, 15.39], [2.72, 0.8, 16.19], [0.8, 4.32, 16.19], [4.32, 4.32, 18.11], [6.25, 0.8, 18.11], [0.0, 3.52, 18.91], [3.52, 0.0, 18.91], [2.72, 2.72, 19.71], [0.8, 6.25, 19.71], [4.32, 6.25, 21.63], [6.25, 2.72, 21.63], [0.0, 0.0, 22.43], [3.52, 3.52, 22.43], [2.72, 0.8, 23.23], [0.8, 4.32, 23.23], [4.32, 4.32, 25.16], [6.25, 0.8, 25.16], [0.03, 3.49, 25.98], [3.48, 7.01, 25.97], [2.82, 2.71, 26.83], [0.71, 6.22, 26.79], [4.29, 6.16, 28.78], [6.2, 2.68, 28.78], [6.8, 7.02, 29.84], [3.68, 3.49, 29.87], [2.48, 0.95, 29.8], [0.96, 4.44, 29.94], [3.35, 6.14, 53.0], [3.51, 2.77, 52.79], [3.32, 0.87, 52.1], [3.4, 4.51, 51.81], [5.03, 0.82, 51.2], [5.25, 4.81, 50.89], [3.2, 6.29, 50.35], [3.44, 3.27, 49.97], [5.01, 6.54, 49.43], [5.2, 3.22, 49.04], [4.97, 1.27, 48.54], [5.56, 5.08, 48.08], [3.5, 6.45, 47.71], [4.14, 3.21, 47.14], [3.8, 1.25, 46.73], [4.04, 5.02, 46.3], [2.08, 4.68, 45.89], [5.87, 5.35, 45.31], [3.73, 6.78, 45.03], [3.99, 3.93, 44.45], [5.56, 0.07, 44.04], [5.8, 3.83, 43.61], [1.94, 5.39, 43.2], [6.14, 5.68, 42.61], [4.06, 7.03, 42.33], [4.74, 3.8, 41.73], [0.88, 5.36, 41.33], [4.64, 5.6, 40.9], [2.69, 5.27, 40.49], [6.47, 5.93, 39.91], [4.33, 0.33, 39.63], [4.6, 4.51, 39.05], [2.64, 4.18, 38.64], [6.4, 4.42, 38.21], [2.54, 5.98, 37.8], [6.73, 6.27, 37.2], [4.65, 0.58, 36.87], [5.3, 4.39, 36.36], [1.48, 5.96, 35.92], [5.25, 6.18, 35.5], [3.28, 5.81, 35.07], [3.51, 2.92, 34.55], [4.89, 0.84, 34.06], [5.23, 4.96, 33.69], [3.31, 4.66, 33.25], [6.94, 4.87, 32.76], [3.05, 6.37, 32.32], [3.56, 3.2, 31.85], [6.87, 2.61, 53.0], [7.04, 6.29, 52.79], [6.84, 4.39, 52.1], [6.92, 0.99, 51.81], [1.51, 4.34, 51.2], [1.73, 1.29, 50.89], [6.72, 2.77, 50.35], [6.96, 6.79, 49.97], [1.49, 3.02, 49.43], [1.68, 6.74, 49.04], [1.45, 4.79, 48.54], [2.04, 1.55, 48.08], [7.02, 2.93, 47.71], [0.62, 6.73, 47.14], [0.28, 4.77, 46.73], [0.51, 1.49, 46.3], [5.61, 1.16, 45.89], [2.35, 1.83, 45.31], [0.21, 3.26, 45.03], [0.47, 0.41, 44.45], [2.04, 3.59, 44.04], [2.28, 0.31, 43.61], [5.47, 1.87, 43.2], [2.61, 2.16, 42.61], [0.54, 3.51, 42.33], [1.22, 0.27, 41.73], [4.4, 1.84, 41.33], [1.12, 2.08, 40.9], [6.21, 1.75, 40.49], [2.95, 2.41, 39.91], [0.81, 3.85, 39.63], [1.07, 0.99, 39.05], [6.17, 0.65, 38.64], [2.88, 0.9, 38.21], [6.07, 2.46, 37.8], [3.2, 2.75, 37.21], [1.13, 4.1, 36.86], [1.78, 0.87, 36.34], [4.99, 2.44, 35.93], [1.7, 2.66, 35.51], [6.79, 2.29, 35.07], [0.02, 6.47, 34.51], [1.39, 4.36, 34.05], [1.67, 1.47, 33.62], [6.77, 1.23, 33.23], [3.37, 1.28, 32.73], [6.49, 2.94, 32.33], [6.66, 6.79, 31.82]], "relaxed_positions_A": [[4.35, 6.11, 7.48], [6.22, 2.59, 7.48], [6.91, 7.02, 8.56], [3.66, 3.49, 8.55], [2.73, 0.72, 9.01], [0.8, 4.24, 9.01], [4.34, 4.35, 11.14], [6.22, 0.83, 11.14], [0.04, 3.55, 11.82], [3.48, 0.03, 11.83], [2.72, 2.72, 12.66], [0.8, 6.25, 12.66], [4.32, 6.25, 14.59], [6.25, 2.72, 14.59], [0.0, 0.0, 15.39], [3.52, 3.52, 15.39], [2.72, 0.8, 16.19], [0.8, 4.32, 16.19], [4.32, 4.32, 18.11], [6.25, 0.8, 18.11], [0.0, 3.52, 18.91], [3.52, 0.0, 18.91], [2.72, 2.72, 19.71], [0.8, 6.25, 19.71], [4.32, 6.25, 21.63], [6.25, 2.72, 21.63], [0.0, 0.0, 22.43], [3.52, 3.52, 22.43], [2.72, 0.8, 23.23], [0.8, 4.32, 23.23], [4.32, 4.32, 25.16], [6.25, 0.8, 25.16], [0.04, 3.5, 25.95], [3.48, 7.02, 25.94], [2.82, 2.73, 26.84], [0.71, 6.24, 26.82], [4.3, 6.12, 28.81], [6.21, 2.66, 28.81], [6.82, 7.0, 29.83], [3.68, 3.47, 29.87], [2.51, 0.91, 29.84], [0.95, 4.4, 29.99], [3.36, 6.13, 53.02], [3.52, 2.76, 52.8], [3.33, 0.86, 52.12], [3.41, 4.5, 51.83], [5.04, 0.81, 51.22], [5.26, 4.8, 50.91], [3.21, 6.28, 50.37], [3.45, 3.26, 49.99], [5.02, 6.54, 49.44], [5.21, 3.21, 49.06], [4.98, 1.26, 48.56], [5.57, 5.07, 48.09], [3.51, 6.45, 47.72], [4.15, 3.2, 47.15], [3.81, 1.24, 46.75], [4.05, 5.01, 46.32], [2.09, 4.67, 45.9], [5.88, 5.34, 45.33], [3.74, 6.78, 45.05], [4.0, 3.92, 44.47], [5.57, 0.06, 44.05], [5.81, 3.83, 43.62], [1.95, 5.39, 43.22], [6.14, 5.67, 42.63], [4.07, 7.02, 42.34], [4.75, 3.79, 41.75], [0.89, 5.35, 41.35], [4.65, 5.6, 40.92], [2.7, 5.26, 40.5], [6.48, 5.93, 39.93], [4.34, 0.32, 39.64], [4.6, 4.51, 39.06], [2.65, 4.17, 38.65], [6.41, 4.41, 38.22], [2.55, 5.97, 37.82], [6.74, 6.27, 37.23], [4.66, 0.57, 36.9], [5.32, 4.38, 36.37], [1.49, 5.95, 35.92], [5.24, 6.17, 35.5], [3.29, 5.77, 35.12], [3.51, 2.92, 34.59], [4.88, 0.82, 34.07], [5.21, 4.98, 33.69], [3.31, 4.62, 33.26], [6.94, 4.89, 32.77], [2.94, 6.33, 32.4], [3.56, 3.18, 31.87], [6.88, 2.61, 53.02], [7.04, 6.29, 52.8], [6.85, 4.38, 52.12], [6.93, 0.98, 51.83], [1.52, 4.33, 51.22], [1.74, 1.28, 50.91], [6.73, 2.76, 50.37], [6.97, 6.78, 49.99], [1.5, 3.02, 49.44], [1.69, 6.73, 49.06], [1.46, 4.79, 48.56], [2.05, 1.55, 48.09], [7.03, 2.92, 47.72], [0.63, 6.72, 47.15], [0.29, 4.76, 46.75], [0.52, 1.49, 46.32], [5.62, 1.15, 45.9], [2.36, 1.82, 45.33], [0.22, 3.25, 45.05], [0.48, 0.4, 44.47], [2.05, 3.58, 44.05], [2.29, 0.3, 43.62], [5.47, 1.86, 43.22], [2.62, 2.15, 42.63], [0.55, 3.5, 42.34], [1.23, 0.27, 41.75], [4.41, 1.83, 41.35], [1.13, 2.07, 40.92], [6.22, 1.74, 40.5], [2.96, 2.4, 39.93], [0.82, 3.84, 39.64], [1.08, 0.98, 39.06], [6.18, 0.65, 38.65], [2.89, 0.89, 38.22], [6.08, 2.45, 37.82], [3.21, 2.74, 37.25], [1.13, 4.09, 36.9], [1.8, 0.85, 36.35], [4.99, 2.43, 35.94], [1.7, 2.65, 35.52], [6.79, 2.26, 35.11], [0.03, 6.47, 34.53], [1.38, 4.33, 34.09], [1.67, 1.48, 33.63], [6.76, 1.23, 33.23], [3.36, 1.25, 32.73], [6.46, 2.96, 32.39], [6.63, 6.81, 31.83]], "largest_force_eV_per_A": 0.077}, "notes_on_the_results": {"warnings": ["In the slab of HfZrO₄, the elements' potentials have shifted from the bulk's by amounts that differ by 0.41 eV, and their mean places its edges.", "HfZrO₄'s bare levels, and so the dipole, are those of its partly filled plane, and may be far from a real surface's. So may the line-up, where the crystals hardly bond."]}, "run_times": ["structure search with the learned potential PET-MAD and D3 (138 atoms): 354 s on 16 vCPUs (Intel Xeon).", "r²SCAN+rVV10 potentials and edges of a bulk crystal in our DFT code, 2 runs (12 atoms): 6 s each on 16 vCPUs (AMD EPYC).", "HSE06 band edges of a bulk crystal in our DFT code, 2 runs (12 atoms): 9 to 18 s each on 16 vCPUs (AMD EPYC).", "r²SCAN+rVV10 relaxation of a slab in our DFT code, 5 runs (42 to 138 atoms): 27 to 1,173 s each on 16 vCPUs (AMD EPYC, Intel Xeon).", "r²SCAN+rVV10 single point of a slab in our DFT code, 5 runs (42 to 138 atoms): 45 to 558 s each on 16 vCPUs (AMD EPYC, Intel Xeon)."]}